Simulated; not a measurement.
{"formula": "CaYAu3", "space_group": "Cmcm", "property": "Bader charges", "method": {"name": "r²SCAN, with Bader's analysis of the density", "program": "our DFT code", "known_error": "In our tests on over 100 crystals, our DFT code's and VASP's mean charges of an element differed by 0.01 e in the median, and by about 0.3 e at most, in perchlorates, where our DFT code's match a calculation with all the electrons."}, "notes": ["Sites are numbered by element in the order of the structure's list, and are given only where an element's atoms differ by 0.05 e or more.", "A Bader charge is not an oxidation state: in a salt it's usually smaller, and in an alloy it also counts how the atoms share the space.", "Our own script averages the atoms' charges, and gives any maximum of the density on a bond between two like atoms of a non-metal or metalloid to those atoms.", "Electrons between the atoms, as in an electride, count as an atom's unless the density has a maximum there.", "The values leave out spin–orbit coupling."], "structure": {"cell": {"a": 3.651, "b": 28.898, "c": 4.39}, "sites": [["Ca", "4c", 0, 0.2078, 0.25], ["Y", "4c", 0, 0.9285, 0.25], ["Au", "4c", 0, 0.3194, 0.25], ["Au", "4c", 0, 0.5268, 0.25], ["Au", "4c", 0, 0.6202, 0.25]], "relaxed_in": "r²SCAN", "starting_structure": "a guess, made by putting other elements into a known structure and scaling its cell"}, "values": {"mean_charges_e": {"Ca": 1.37, "Y": 1.85, "Au": -1.08}, "charges_of_unlike_sites_e": {"Au1": -1.26, "Au2": -0.97, "Au3": -1.0}, "mean_basin_volumes_Å3": {"Ca": 14.0, "Y": 16.1, "Au": 28.6}}, "ground_state": {"method": "r²SCAN", "program": "our DFT code", "energy_above_hull_meV_per_atom": 107, "magnetic_order": "none"}, "run_times": {"this_property": ["Our DFT code, r²SCAN single point with Bader charges (10 atoms, 540 k-points): 16 s on 16 vCPUs (AMD EPYC)."]}}